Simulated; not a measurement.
{"formula": "BaCuCmO2(BO3)", "space_group": "P4bm", "property": "magnetic ground state among collinear orders", "method": {"name": "r²SCAN", "program": "dft", "known_error": "On compounds of Ce, Yb and the actinides in our tests, it told rightly whether a magnet has a net moment or is an antiferromagnet in 29 of 41, and gave moments to 30 of 43 that have no magnetic order."}, "notes": ["The moments are spins alone, and a site's is that within a sphere whose radius is about 0.4 of its atom's shortest bond.", "The values with spin–orbit coupling rest on a further run, with no atom moved and the spins started along c. All the others leave it out.", "Nearly all the compounds of Cm from which the hull is built are copies of like elements' compounds, so a missing competing phase is likelier than usual."], "caution": "Some of these results are doubtful; see the notes after them.", "values": {"magnetic_order": "antiferromagnetic", "kind_of_order_is_decided_in_this_method": true, "net_moment_μB_per_formula_unit": 0.0, "site_moments_μB": {"Cu": [0.51, -0.51], "Cm": [6.51, -6.51]}, "with_spin_orbit": {"sizes_of_spin_moments_μB": {"Cu": 0.51, "Cm": 6.33}}, "without_it_on_the_same_k_points": {"sizes_of_spin_moments_μB": {"Cu": 0.51, "Cm": 6.51}}, "list_of_orders": [{"order": "the ground state's order (spins opposed in half of the Cm–Cu pairs at 3.21 Å, all of the Cu–Cu pairs at 3.89 Å, all of the Cm–Cm pairs at 3.89 Å and half of the Cm–Cu pairs at 6.47 Å)", "energy_meV_per_magnetic_atom": -40}, {"order": "spins opposed in half of the Cm–Cu pairs at 3.21 Å, all of the Cu–Cu pairs at 3.89 Å, none of the Cm–Cm pairs at 3.89 Å and half of the Cm–Cu pairs at 6.47 Å", "energy_meV_per_magnetic_atom": -36}, {"order": "spins opposed in 3/4 of the Cm–Cu pairs at 3.21 Å, half of the Cu–Cu pairs at 3.89 Å, half of the Cm–Cm pairs at 3.89 Å and 3/4 of the Cm–Cu pairs at 6.47 Å", "energy_meV_per_magnetic_atom": -11.2}, {"order": "parallel spins (0.2 μB on Cu)", "energy_meV_per_magnetic_atom": 0}]}, "structure": {"cell": {"a": 5.505, "c": 7.486}, "sites": [["Ba", "2a", 0, 0, 0], ["Cu", "2b", 0.5, 0, 0.2738], ["Cm", "2a", 0, 0, 0.4937], ["B", "2b", 0.5, 0, 0.7583], ["O", "2b", 0.5, 0, 0.9431], ["O", "4c", 0.1557, 0.6557, 0.67], ["O", "4c", 0.2525, 0.7525, 0.2887]], "relaxed_in": "r²SCAN", "starting_structure": "a guess, made by putting other elements into another crystal's structure, with its cell estimated from like compounds, by learned potentials and a fit to DFT's volumes"}, "ground_state": {"method": "r²SCAN", "program": "dft", "energy_above_hull_meV_per_atom": 0}, "notes_on_the_results": {"notes": ["By their coarse meshes of k-points, the list's energies can be several meV off.", "Spins are opposed in half of the Cm–Cu pairs at 3.21 Å and in all of the Cm–Cm pairs at 3.89 Å. The spins form alternating (100) layers, 2.8 Å apart. The pairs that O bridges at over 140° are Cu–O–Cu at 3.89 Å (173°), all opposed.", "This is the lowest state found from 13 collinear starts. The list's distances and energies, per Cu or Cm atom, are from rougher runs with fewer k-points, on the structure relaxed from parallel spins. With the two compared states relaxed and with the full k-points, this state lies 43 meV per Cu or Cm atom below parallel spins. The list leaves out further states, from −11.2 up. In the list, the state at 0 is a metal.", "Without a U, the gap in r²SCAN of a compound with moments on an open d shell can be several times too narrow."]}}